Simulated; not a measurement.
{"formula": "Ta2Se9", "space_group": "P-1", "property": "band gap", "method": {"name": "HSE06, without phonons or spin–orbit coupling, but for the values that name the coupling", "program": "dft", "known_error": "In our tests on 150 semiconductors to which it gave 1 to 4 eV, HSE06 missed the measured gap by 0.3 eV on average, and was up to about 1 eV too narrow in ionic ones."}, "notes": ["HSE06's band edges were sought on its k-mesh, at points where the ground state's bands lie at or near their edges, and where its own levels pointed to a narrower gap. So a place that symmetry doesn't fix is usually taken from those bands, and is only rough.", "The change that spin–orbit coupling makes to the gap is from HSE06 made self-consistent with it.", "Coordinates of k are in the reciprocal axes of the conventional cell."], "values": {"band_gap_eV": 1.21, "gap_type": "indirect", "valence_top_at": "zone-boundary point k = (0, 0.5, −0.5)", "conduction_bottom_at": "near k = (0.4, −0.57, 0.36)", "least_direct_gap_eV": 1.27, "least_direct_gap_at": "near k = (0.37, 0.38, −0.51)", "band_gap_with_spin_orbit_eV": 1.2, "least_direct_gap_with_spin_orbit_eV": 1.26}, "structure": {"cell": {"a": 8.201, "b": 8.339, "c": 8.455, "alpha": 99.09, "beta": 94.89, "gamma": 92.14}, "sites": [["Ta", "2i", 0.0839, 0.1375, 0.1022], ["Ta", "2i", 0.4106, 0.4025, 0.3627], ["Se", "2i", 0.0527, 0.5947, 0.7784], ["Se", "2i", 0.0776, 0.84, 0.1738], ["Se", "2i", 0.1114, 0.2864, 0.4148], ["Se", "2i", 0.1658, 0.026, 0.8096], ["Se", "2i", 0.2297, 0.4266, 0.0888], ["Se", "2i", 0.3104, 0.6821, 0.5066], ["Se", "2i", 0.4028, 0.0957, 0.1912], ["Se", "2i", 0.4652, 0.3034, 0.6441], ["Se", "2i", 0.474, 0.6874, 0.9172]], "relaxed_in": "r²SCAN+rVV10", "starting_structure": "a guess, made by putting other elements into another crystal's structure, and relaxing or resizing it with learned potentials"}, "ground_state": {"method": "r²SCAN+rVV10", "program": "dft", "energy_above_hull_meV_per_atom": 31, "band_gap_eV": 0.68, "band_gap_with_spin_orbit_eV": 0.68, "magnetic_order": "none"}, "run_times": {"this_property": ["HSE06 single point with band energies (22 atoms, 24 k-points, bands at 6 k-points): 59 s on 32 vCPUs (AMD EPYC).", "HSE06 single point with band energies (22 atoms, 8 k-points, bands at 3 k-points): 61 s on 16 vCPUs (AMD EPYC).", "HSE06+SOC single point with band energies (22 atoms, 8 k-points, bands at 3 k-points): 13 min on 8 vCPUs (AMD EPYC).", "Together these used 2.5 vCPU-hours."]}}